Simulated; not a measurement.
{"capacitor": "A film of polar (Pca2₁) Hf₀.₅Zr₀.₅O₂ (001), 8 cation planes thick, at the polar bulk's lattice, between Ru(0001) electrodes, polarised upwards, with one O vacancy in the outermost layer at the top face", "model": "It's a periodic stack at 0 K, which starts as one domain with abrupt, coherent interfaces, though the search may move their outermost anions. One slab of the electrode joins the film's top to the next image's bottom, which shorts the capacitor. The cell's area is 79.2 Å², each plane has 6 of the film's cations, and the electrodes are strained onto it. The alloy is one ordered arrangement, with the same composition in every layer, so its gap can differ from a random alloy's. Unless a change is named, the film starts stoichiometric, with each face ending in half of a plane of O, one for each outermost cation. Polarisation is counted from the cubic fluorite's, with every O kept between its two planes of cations.", "method": "Plane-wave PAW DFT in VASP 6.6.1 at 520 eV, with 3 irreducible k-points, Gaussian smearing of 0.15 eV and no spin. For each face the learned potential PET-MAD proposed structures, from a basin-hopping search of the registry and the outermost atoms' places, at one orientation of the electrode. Where it found several low ones, they were ranked by three DFT steps each, in a film of 6 cation planes whose middle was held as in the bulk. The whole stack's atoms and its third cell vector were then relaxed in r²SCAN+rVV10, with PET-MAD proposing the steps. Every other method is a single point on that structure. In that relaxed stack PET-MAD tried 18 anions to take. After three DFT steps its best starts had 0.00 eV, 0.03 eV, 0.81 eV (from the unrelaxed site), 0.04 eV, 0.00 eV, 0.03 eV (from the unrelaxed site) and 0.00 eV over the one that was relaxed in r²SCAN+rVV10, as a neutral cell. The defect repeats every 79 Å² (1.3×10¹⁴ cm⁻²), with its nearest image 7.3 Å away. A defect can trade electrons with the electrodes, and a charged one is then a sheet of charge, which can cost more than a dilute one would. The O goes to O₂ at 0 K, with no zero-point energy or correction of the molecule's binding. Where atoms took each other's sites, the defect is given where it ended. The emptied site is carried with the cation planes beside it. The bands' shifts are those of the electrostatic potential at the cations. A barrier is the distance from the Fermi level to the film's band edge, extrapolated to its outermost cations along the straight line of the electrostatic potential at its middle's atoms, whose slope is the field. In a polar (001) fluorite that line is fitted with a tail from each face, which falls to 31% a plane, so its field is the one that the middle would have without the faces' distortions. r²SCAN+rVV10's edges are those of a crystal that repeats the film's middle, on a Γ-centred mesh and without spin–orbit coupling. A layer's offset is null where it lacks a fifth or more of the bulk's anions. The outermost layer has the O on both sides of the outermost cations.", "known_errors": "These energies have no measured values to be checked against. Faces of nearly the same energy can have very different barriers, and the search can miss a lower one. Between HfO₂, Hf₀.₅Zr₀.₅O₂ and ZrO₂ on one electrode, beyond the usual shift between those films, 30% of the barriers differed by over 0.25 eV (14% of their mean), and the worst by 2.5 eV, which can reverse the change on switching. So such a difference may come from the face that was found, and not from the film or electrode.", "numerical_checks": "The relaxation took 4 DFT points, and left a largest force of 0.020 eV/Å. A single point with spin, repeated with a tighter tolerance as it hadn't settled, ended with no moment over 0.05 µB.", "doubts": ["The electrode is strained by up to 5.9%."], "the_film's_bulk": {"lattice": "stress-free", "atoms_in_its_cell": 12, "that_cell's_r²SCAN+rVV10_edges_A": [5.245, 5.035, 5.057], "angles_deg": [90.0, 90.0, 90.0], "gaps_eV": {"r²SCAN+rVV10": 4.59, "PBEsol": 4.03, "LDA": 3.97, "RPBE": 4.14, "TASK": 5.33, "HSE06": 5.75}, "the_polar_phase's_r²SCAN+rVV10_polarisation_across_the_film_uC_per_cm2": 54.7, "its_PBEsol_optical_permittivity": 5.22}, "the_electrodes": {"crystal": "hcp Ru", "face": "Ru(0001)", "r²SCAN+rVV10_bulk_a_b_c_A": [2.699, 2.699, 4.255], "principal_strains_to_fit_the_film_percent": [2.7, -5.9], "atomic_planes": 6, "atoms_in_its_first_plane": {"Ru": 13}}, "energy_to_make_it_eV": {"r²SCAN+rVV10": 4.18, "PBEsol": 3.82, "LDA": 4.2, "RPBE": 3.47, "the_methods_agree_in_sign": "yes", "PBEsol_on_a_finer_k-mesh": 3.79}, "without_the_defect": {"outcome": "It stays polar, with 107% of the bulk's polarisation across its middle.", "r²SCAN+rVV10_barriers_at_the_bottom_and_top_eV": {"for_electrons": [2.04, 2.52], "for_holes": [2.58, 2.1]}, "r²SCAN+rVV10_upward_field_MV_per_cm": 2.7}, "r²SCAN+rVV10_surroundings": {"the_emptied_site": {"height_above_the_bottom_cation_plane_A": 17.89, "its_nearest_atoms_before_A": "Hf 1.99; Zr 2.13; Ru 2.22; O 2.71; O 2.73; O 2.80; O 2.88; Hf 2.92", "and_after_A": "Hf 2.01; Ru 2.28; Zr 2.32; O 2.48; O 2.57; O 2.76; Ru 2.81; O 2.88"}, "electrons_that_the_electrode's_own_atoms_gain_at_the_bottom_and_top_by_Bader": [0.03, 0.79], "cation_planes_from_the_bottom": {"height_A": [0.0, 2.51, 5.05, 7.58, 10.1, 12.62, 15.13, 17.55], "cations'_offset_above_their_layer's_anions_A": [null, 0.29, 0.3, 0.3, 0.31, 0.31, 0.33, null], "that_offset_in_the_bulk_A": [0.29, 0.29, 0.29, 0.29, 0.29, 0.29, 0.29, 0.29], "states_at_the_Fermi_level_per_eV_and_cation": [0.06, 0.0033, 0.00021, 1.9e-05, 5.5e-05, 0.00063, 0.0073, 0.16], "cations'_mean_Bader_charge_e": [2.57, 2.67, 2.67, 2.67, 2.67, 2.67, 2.67, 2.36], "that_offset_without_the_defect_A": [null, 0.3, 0.31, 0.31, 0.31, 0.32, 0.34, null], "the_defect's_shift_of_the_bands_against_the_Fermi_level_eV": [-0.03, -0.04, -0.06, -0.08, -0.1, -0.12, -0.12, -0.08]}}, "r²SCAN+rVV10_structure": {"formula": "O95Zr24Hf24Ru78", "cell_A": [[5.247, 5.035, 0.0], [-5.242, 10.07, 0.0], [-0.846, -3.185, 33.702]], "only_these_atoms_are_printed": "those within 4.5 Å of the defect", "the_emptied_site_x_y_z_A": [4.82, 5.84, 17.89], "atoms_x_y_z_A": "Hf 5.09 4.91 15.10; Zr 2.44 7.61 15.15; Zr 2.45 2.60 15.16; O -1.99 10.85 15.48; O 3.34 5.89 15.80; O 0.65 1.61 15.81; O 1.25 4.08 16.43; O -1.21 13.69 16.45; O -3.92 9.08 16.46; O -1.31 3.48 16.50; Zr -2.46 10.19 17.51; Hf 0.22 12.59 17.52; Hf 0.27 2.66 17.59; Zr 2.73 4.88 17.60; O -2.89 12.20 17.68; O 1.90 6.69 17.93; Ru -2.35 12.36 19.93; Ru 0.46 1.10 19.98; Ru 1.42 6.63 20.03; Ru 0.11 13.61 20.04; Ru 3.80 7.80 20.05; Ru 0.96 3.88 20.07; Ru -2.76 9.62 20.11; Ru 3.37 5.01 20.16; Ru 4.25 6.31 22.19"}, "run_times": ["r²SCAN+rVV10 relaxation of the film's bulk crystal in VASP (12 atoms): 974 s on 32 vCPUs (AMD EPYC).", "r²SCAN+rVV10, PBEsol, LDA, RPBE, TASK band edges of the film's bulk crystal in VASP (12 atoms): 110 s on 32 vCPUs (AMD EPYC).", "HSE06 band edges of the film's bulk crystal in VASP (12 atoms): 2,856 s on 32 vCPUs (AMD EPYC).", "r²SCAN+rVV10 Berry phases and PBEsol optical permittivity of the film's bulk crystal in VASP (12 atoms): 1,084 s on 32 vCPUs (AMD EPYC).", "r²SCAN+rVV10 relaxation of an electrode's bulk crystal in VASP (2 atoms): 217 s on 16 vCPUs (AMD EPYC).", "r²SCAN+rVV10 relaxation and single points of a molecule in VASP (2 atoms): 313 s on 16 vCPUs (AMD EPYC).", "search for an interface's structure with the learned potential PET-MAD, 2 runs (150 atoms): 1,034 to 1,069 s each on 32 vCPUs (AMD EPYC).", "first relaxation of a capacitor with the learned potential PET-MAD, 8 runs (186 to 222 atoms): 15 to 24 s each on 8 vCPUs (Intel Xeon).", "r²SCAN+rVV10 relaxation of a capacitor in VASP, with steps from PET-MAD, 15 runs (186 to 222 atoms): 4,810 to 13,967 s each on 32 vCPUs (AMD EPYC, Intel Xeon).", "search for a defect's site with the learned potential PET-MAD, 3 runs (222 atoms): 178 to 207 s each on 32 vCPUs (AMD EPYC).", "r²SCAN+rVV10 single point of a capacitor in VASP, with Bader charges by critic2, 2 runs (221 to 222 atoms): 2,501 to 3,842 s each on 32 vCPUs (AMD EPYC).", "PBEsol, LDA, RPBE single points of a capacitor in VASP, 2 runs (221 to 222 atoms): 3,824 to 5,647 s each on 32 vCPUs (AMD EPYC, Intel Xeon).", "PBEsol single point of a capacitor in VASP, 2 runs (221 to 222 atoms): 2,253 to 3,079 s each on 32 vCPUs (AMD EPYC, Intel Xeon).", "r²SCAN+rVV10 single point of a capacitor with spin in VASP, 2 runs (221 to 222 atoms): 11,169 to 11,324 s each on 32 vCPUs (AMD EPYC).", "tighter r²SCAN+rVV10 single point of a capacitor with spin in VASP (221 atoms): 14,229 s on 32 vCPUs (Intel Xeon).", "TASK single point of a capacitor in VASP (222 atoms): 5,675 s on 32 vCPUs (AMD EPYC).", "r²SCAN+rVV10 band edges and Berry phase of a crystal that repeats the film's middle in VASP (12 atoms): 104 s on 32 vCPUs (AMD EPYC)."]}